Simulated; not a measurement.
{"series": "On amorphous HfO₂ with 6.7 F per nm², one Hf atom takes 1 of a neutral base", "what_changes": "the ligand", "about": "These values are gathered from the members' own records, and the series may have further members that aren't given here. A pair of members is compared in the methods that have both. The methods disagree on it if two put it in opposite orders, each by more than any stated margin, and it's otherwise too close to tell if one is within that margin. Signs are counted likewise. A percentage is null where the mean size is within the margin. Agreement between methods doesn't show that they're right.", "quantities": [{"quantity": "the energy to take up the last ligand, in eV", "methods_and_checks": ["A model of a step in thermal atomic layer etching. Materials and reagents are varied systematically, so this pair needn't be a known or workable etch. Each value is the energy of its equation's right side less the left, so a large positive one is a very unfavourable step. What isn't in square brackets is a gas. Each gas is the one written molecule, though some would condense or form dimers, as those of Al and Ga do strongly. Plane-wave PAW DFT, with no zero-point terms. Learned potentials proposed the structures, r²SCAN+rVV10 converged them, and any other method is a single point on those. RPBE has no dispersion term, so can put a state that dispersion binds, as it does a large adsorbed molecule, far too high. This sort of step hasn't been checked against measurements on surfaces. With two or more ligands on the atom, one search alone can miss a far lower form. "], "members": [{"member": "CO", "note": "[surface] + CO → [Hf with 1 CO]. It starts from a rebuilt surface, 0.21 eV below the prepared one in r²SCAN+rVV10, in which the Hf atom has 5 F and 1 O as neighbours. An O and an F beside that atom have traded sites. With 1 CO, 1 of the surface's own O has changed site. That state's energy includes this, on which the methods can differ much. By a learned potential, the surface with 1 CO on its Hf atom is metastable by about 0.4 eV. The whole face can rebuild to a lower form. Its own record lists a doubt.", "r²SCAN+rVV10": -0.21, "HSE06-D3(BJ)": -0.05, "rev-vdW-DF2": 0.03, "RPBE": 1.0, "ωB97M-V": -0.17}, {"member": "NH₃", "note": "[surface] + NH₃ → [Hf with 1 NH₃]. It starts from a rebuilt surface, 0.21 eV below the prepared one in r²SCAN+rVV10, in which the Hf atom has 5 F and 1 O as neighbours. An O and an F beside that atom have traded sites. With 1 NH₃, 1 of the surface's own O has changed site. That state's energy includes this, on which the methods can differ much. By a learned potential, the surface with 1 NH₃ on its Hf atom is metastable by about 0.3 eV. The whole face can rebuild to a lower form. Its own record lists a doubt.", "r²SCAN+rVV10": -1.29, "HSE06-D3(BJ)": -1.15, "rev-vdW-DF2": -1.0, "RPBE": 0.08, "ωB97M-V": -1.3}, {"member": "PMe₃", "note": "[surface] + PMe₃ → [Hf with 1 PMe₃]. It starts from a rebuilt surface, 0.21 eV below the prepared one in r²SCAN+rVV10, in which the Hf atom has 5 F and 1 O as neighbours. An O and an F beside that atom have traded sites. With 1 PMe₃, 1 of the surface's own O has changed site. That state's energy includes this, on which the methods can differ much. PMe₃ is trimethylphosphine. By a learned potential, the surface with 1 PMe₃ on its Hf atom is metastable by about 0.4 eV. The whole face can rebuild to a lower form. Its own record lists a doubt.", "r²SCAN+rVV10": -1.17, "HSE06-D3(BJ)": -1.11, "rev-vdW-DF2": -0.84, "RPBE": 0.41, "ωB97M-V": -1.2}, {"member": "TMEDA", "note": "[surface] + TMEDA → [Hf with 1 TMEDA]. It starts from a rebuilt surface, 0.21 eV below the prepared one in r²SCAN+rVV10, in which the Hf atom has 5 F and 1 O as neighbours. An O and an F beside that atom have traded sites. With 1 TMEDA, 1 of the surface's own O has changed site. That state's energy includes this, on which the methods can differ much. TMEDA is tetramethylethylenediamine. By a learned potential, the surface with 1 TMEDA on its Hf atom is metastable by about 0.3 eV. The whole face can rebuild to a lower form. Its own record lists a doubt.", "r²SCAN+rVV10": -1.95, "HSE06-D3(BJ)": -1.77, "rev-vdW-DF2": -1.56, "RPBE": 0.31, "ωB97M-V": -2.0}, {"member": "py", "note": "[surface] + pyridine → [Hf with 1 py]. It starts from a rebuilt surface, 0.21 eV below the prepared one in r²SCAN+rVV10, in which the Hf atom has 5 F and 1 O as neighbours. An O and an F beside that atom have traded sites. With 1 py, 1 of the surface's own O has changed site. That state's energy includes this, on which the methods can differ much. py is pyridine. By a learned potential, the surface with 1 py on its Hf atom is metastable by about 0.3 eV. The whole face can rebuild to a lower form. Its own record lists a doubt.", "r²SCAN+rVV10": -1.15, "HSE06-D3(BJ)": -1.0, "rev-vdW-DF2": -0.85, "RPBE": 0.35, "ωB97M-V": -1.22}], "agreement": {"margin": 0.03, "all methods but RPBE": {"on_each_member's_sign": {"agree": 4, "disagree": 0, "too_close_to_tell": 1}, "on_each_pair's_order": {"agree": 9, "disagree": 0, "too_close_to_tell": 1}}, "all methods": {"on_each_member's_sign": {"agree": 0, "disagree": 5}, "on_each_pair's_order": {"agree": 8, "disagree": 2}}, "HSE06-D3(BJ) against r²SCAN+rVV10": {"on_each_member's_sign": {"agree": 5, "disagree": 0}, "on_each_pair's_order": {"agree": 9, "disagree": 0, "too_close_to_tell": 1}, "mean_difference": 0.138, "mean_absolute_difference_as_percent_of_the_mean_size": 12.0, "mean_absolute_difference_in_changes_between_members_as_percent_of_their_mean_size": 7.2}, "rev-vdW-DF2 against r²SCAN+rVV10": {"on_each_member's_sign": {"agree": 4, "disagree": 0, "too_close_to_tell": 1}, "on_each_pair's_order": {"agree": 9, "disagree": 0, "too_close_to_tell": 1}, "mean_difference": 0.31, "mean_absolute_difference_as_percent_of_the_mean_size": 26.9, "mean_absolute_difference_in_changes_between_members_as_percent_of_their_mean_size": 9.4}, "ωB97M-V against r²SCAN+rVV10": {"on_each_member's_sign": {"agree": 5, "disagree": 0}, "on_each_pair's_order": {"agree": 9, "disagree": 0, "too_close_to_tell": 1}, "mean_difference": -0.024, "mean_absolute_difference_as_percent_of_the_mean_size": 3.5, "mean_absolute_difference_in_changes_between_members_as_percent_of_their_mean_size": 7.2}, "RPBE against r²SCAN+rVV10": {"on_each_member's_sign": {"agree": 0, "disagree": 5}, "on_each_pair's_order": {"agree": 8, "disagree": 1, "too_close_to_tell": 1}, "mean_difference": 1.58, "mean_absolute_difference_as_percent_of_the_mean_size": 137.3, "mean_absolute_difference_in_changes_between_members_as_percent_of_their_mean_size": 63.8}}}, {"quantity": "the energy for the atom to leave with its ligands, in eV", "methods_and_checks": ["A model of a step in thermal atomic layer etching. Materials and reagents are varied systematically, so this pair needn't be a known or workable etch. Each value is the energy of its equation's right side less the left, so a large positive one is a very unfavourable step. What isn't in square brackets is a gas. Each gas is the one written molecule, though some would condense or form dimers, as those of Al and Ga do strongly. Plane-wave PAW DFT, with no zero-point terms. Learned potentials proposed the structures, r²SCAN+rVV10 converged them, and any other method is a single point on those. RPBE has no dispersion term, so can put a state that dispersion binds, as it does a large adsorbed molecule, far too high. This sort of step hasn't been checked against measurements on surfaces. With two or more ligands on the atom, one search alone can miss a far lower form. "], "members": [{"member": "CO", "note": "[Hf with 1 CO] → [vacancy] + HfF₄(CO). It starts from a rebuilt surface, 0.21 eV below the prepared one in r²SCAN+rVV10, in which the Hf atom has 5 F and 1 O as neighbours. An O and an F beside that atom have traded sites. With 1 CO, 1 of the surface's own O has changed site. That state's energy includes this, on which the methods can differ much. Around the vacancy, 1 of the surface's own O has changed site. That state's energy includes this, on which the methods can differ much. By a learned potential, the surface with 1 CO on its Hf atom is metastable by about 0.4 eV. The whole face can rebuild to a lower form. Its own record lists a doubt.", "r²SCAN+rVV10": 4.37, "HSE06-D3(BJ)": 4.01, "rev-vdW-DF2": 3.32, "RPBE": 0.86, "ωB97M-V": 4.52}, {"member": "NH₃", "note": "[Hf with 1 NH₃] → [vacancy] + HfF₄(NH₃). It starts from a rebuilt surface, 0.21 eV below the prepared one in r²SCAN+rVV10, in which the Hf atom has 5 F and 1 O as neighbours. An O and an F beside that atom have traded sites. With 1 NH₃, 1 of the surface's own O has changed site. That state's energy includes this, on which the methods can differ much. Around the vacancy, 1 of the surface's own O has changed site. That state's energy includes this, on which the methods can differ much. By a learned potential, the surface with 1 NH₃ on its Hf atom is metastable by about 0.3 eV. The whole face can rebuild to a lower form. Its own record lists a doubt.", "r²SCAN+rVV10": 4.7, "HSE06-D3(BJ)": 4.35, "rev-vdW-DF2": 3.65, "RPBE": 1.15, "ωB97M-V": 4.85}, {"member": "PMe₃", "note": "[Hf with 1 PMe₃] → [vacancy] + HfF₄(PMe₃). It starts from a rebuilt surface, 0.21 eV below the prepared one in r²SCAN+rVV10, in which the Hf atom has 5 F and 1 O as neighbours. An O and an F beside that atom have traded sites. With 1 PMe₃, 1 of the surface's own O has changed site. That state's energy includes this, on which the methods can differ much. Around the vacancy, 1 of the surface's own O has changed site. That state's energy includes this, on which the methods can differ much. By a learned potential, the surface with 1 PMe₃ on its Hf atom is metastable by about 0.4 eV. The whole face can rebuild to a lower form. Its own record lists a doubt.", "r²SCAN+rVV10": 4.7, "HSE06-D3(BJ)": 4.41, "rev-vdW-DF2": 3.63, "RPBE": 0.98, "ωB97M-V": 4.93}, {"member": "TMEDA", "note": "[Hf with 1 TMEDA] → [vacancy] + HfF₄(TMEDA). It starts from a rebuilt surface, 0.21 eV below the prepared one in r²SCAN+rVV10, in which the Hf atom has 5 F and 1 O as neighbours. An O and an F beside that atom have traded sites. With 1 TMEDA, 1 of the surface's own O has changed site. That state's energy includes this, on which the methods can differ much. Around the vacancy, 1 of the surface's own O has changed site. That state's energy includes this, on which the methods can differ much. By a learned potential, the surface with 1 TMEDA on its Hf atom is metastable by about 0.3 eV. The whole face can rebuild to a lower form. Its own record lists a doubt.", "r²SCAN+rVV10": 4.32, "HSE06-D3(BJ)": 4.12, "rev-vdW-DF2": 3.34, "RPBE": 0.67, "ωB97M-V": 4.46}, {"member": "py", "note": "[Hf with 1 py] → [vacancy] + HfF₄(py). It starts from a rebuilt surface, 0.21 eV below the prepared one in r²SCAN+rVV10, in which the Hf atom has 5 F and 1 O as neighbours. An O and an F beside that atom have traded sites. With 1 py, 1 of the surface's own O has changed site. That state's energy includes this, on which the methods can differ much. Around the vacancy, 1 of the surface's own O has changed site. That state's energy includes this, on which the methods can differ much. By a learned potential, the surface with 1 py on its Hf atom is metastable by about 0.3 eV. The whole face can rebuild to a lower form. Its own record lists a doubt.", "r²SCAN+rVV10": 4.47, "HSE06-D3(BJ)": 4.14, "rev-vdW-DF2": 3.42, "RPBE": 0.92, "ωB97M-V": 4.7}], "agreement": {"margin": 0.03, "all methods but RPBE": {"on_each_member's_sign": {"agree": 5, "disagree": 0}, "on_each_pair's_order": {"agree": 7, "disagree": 1, "too_close_to_tell": 2}}, "all methods": {"on_each_member's_sign": {"agree": 5, "disagree": 0}, "on_each_pair's_order": {"agree": 7, "disagree": 2, "too_close_to_tell": 1}}, "HSE06-D3(BJ) against r²SCAN+rVV10": {"on_each_member's_sign": {"agree": 5, "disagree": 0}, "on_each_pair's_order": {"agree": 7, "disagree": 1, "too_close_to_tell": 2}, "mean_difference": -0.306, "mean_absolute_difference_as_percent_of_the_mean_size": 6.8, "mean_absolute_difference_in_changes_between_members_as_percent_of_their_mean_size": 34.9}, "rev-vdW-DF2 against r²SCAN+rVV10": {"on_each_member's_sign": {"agree": 5, "disagree": 0}, "on_each_pair's_order": {"agree": 8, "disagree": 0, "too_close_to_tell": 2}, "mean_difference": -1.04, "mean_absolute_difference_as_percent_of_the_mean_size": 23.0, "mean_absolute_difference_in_changes_between_members_as_percent_of_their_mean_size": 16.5}, "ωB97M-V against r²SCAN+rVV10": {"on_each_member's_sign": {"agree": 5, "disagree": 0}, "on_each_pair's_order": {"agree": 9, "disagree": 0, "too_close_to_tell": 1}, "mean_difference": 0.18, "mean_absolute_difference_as_percent_of_the_mean_size": 4.0, "mean_absolute_difference_in_changes_between_members_as_percent_of_their_mean_size": 23.9}, "RPBE against r²SCAN+rVV10": {"on_each_member's_sign": {"agree": 5, "disagree": 0}, "on_each_pair's_order": {"agree": 9, "disagree": 0, "too_close_to_tell": 1}, "mean_difference": -3.6, "mean_absolute_difference_as_percent_of_the_mean_size": 79.7, "mean_absolute_difference_in_changes_between_members_as_percent_of_their_mean_size": 47.7}}}, {"quantity": "the energy of the whole removal from this site, in eV", "methods_and_checks": ["A model of a step in thermal atomic layer etching. Materials and reagents are varied systematically, so this pair needn't be a known or workable etch. Each value is the energy of its equation's right side less the left, so a large positive one is a very unfavourable step. What isn't in square brackets is a gas. Each gas is the one written molecule, though some would condense or form dimers, as those of Al and Ga do strongly. Plane-wave PAW DFT, with no zero-point terms. Learned potentials proposed the structures, r²SCAN+rVV10 converged them, and any other method is a single point on those. RPBE has no dispersion term, so can put a state that dispersion binds, as it does a large adsorbed molecule, far too high. This sort of step hasn't been checked against measurements on surfaces. With two or more ligands on the atom, one search alone can miss a far lower form. "], "members": [{"member": "CO", "note": "[surface] + CO → [vacancy] + HfF₄(CO). It starts from a rebuilt surface, 0.21 eV below the prepared one in r²SCAN+rVV10, in which the Hf atom has 5 F and 1 O as neighbours. An O and an F beside that atom have traded sites. Around the vacancy, 1 of the surface's own O has changed site. That state's energy includes this, on which the methods can differ much. The whole face can rebuild to a lower form. Its own record lists a doubt.", "r²SCAN+rVV10": 4.16, "HSE06-D3(BJ)": 3.96, "rev-vdW-DF2": 3.35, "RPBE": 1.86, "ωB97M-V": 4.35}, {"member": "NH₃", "note": "[surface] + NH₃ → [vacancy] + HfF₄(NH₃). It starts from a rebuilt surface, 0.21 eV below the prepared one in r²SCAN+rVV10, in which the Hf atom has 5 F and 1 O as neighbours. An O and an F beside that atom have traded sites. Around the vacancy, 1 of the surface's own O has changed site. That state's energy includes this, on which the methods can differ much. The whole face can rebuild to a lower form. Its own record lists a doubt.", "r²SCAN+rVV10": 3.4, "HSE06-D3(BJ)": 3.21, "rev-vdW-DF2": 2.64, "RPBE": 1.23, "ωB97M-V": 3.55}, {"member": "PMe₃", "note": "[surface] + PMe₃ → [vacancy] + HfF₄(PMe₃). It starts from a rebuilt surface, 0.21 eV below the prepared one in r²SCAN+rVV10, in which the Hf atom has 5 F and 1 O as neighbours. An O and an F beside that atom have traded sites. Around the vacancy, 1 of the surface's own O has changed site. That state's energy includes this, on which the methods can differ much. The whole face can rebuild to a lower form. Its own record lists a doubt.", "r²SCAN+rVV10": 3.54, "HSE06-D3(BJ)": 3.29, "rev-vdW-DF2": 2.78, "RPBE": 1.4, "ωB97M-V": 3.73}, {"member": "TMEDA", "note": "[surface] + TMEDA → [vacancy] + HfF₄(TMEDA). It starts from a rebuilt surface, 0.21 eV below the prepared one in r²SCAN+rVV10, in which the Hf atom has 5 F and 1 O as neighbours. An O and an F beside that atom have traded sites. Around the vacancy, 1 of the surface's own O has changed site. That state's energy includes this, on which the methods can differ much. The whole face can rebuild to a lower form. Its own record lists a doubt.", "r²SCAN+rVV10": 2.37, "HSE06-D3(BJ)": 2.34, "rev-vdW-DF2": 1.79, "RPBE": 0.98, "ωB97M-V": 2.47}, {"member": "py", "note": "[surface] + pyridine → [vacancy] + HfF₄(py). It starts from a rebuilt surface, 0.21 eV below the prepared one in r²SCAN+rVV10, in which the Hf atom has 5 F and 1 O as neighbours. An O and an F beside that atom have traded sites. Around the vacancy, 1 of the surface's own O has changed site. That state's energy includes this, on which the methods can differ much. The whole face can rebuild to a lower form. Its own record lists a doubt.", "r²SCAN+rVV10": 3.33, "HSE06-D3(BJ)": 3.15, "rev-vdW-DF2": 2.58, "RPBE": 1.28, "ωB97M-V": 3.47}], "agreement": {"margin": 0.03, "all methods but RPBE": {"on_each_member's_sign": {"agree": 5, "disagree": 0}, "on_each_pair's_order": {"agree": 10, "disagree": 0}}, "all methods": {"on_each_member's_sign": {"agree": 5, "disagree": 0}, "on_each_pair's_order": {"agree": 9, "disagree": 1}}, "HSE06-D3(BJ) against r²SCAN+rVV10": {"on_each_member's_sign": {"agree": 5, "disagree": 0}, "on_each_pair's_order": {"agree": 10, "disagree": 0}, "mean_difference": -0.17, "mean_absolute_difference_as_percent_of_the_mean_size": 5.1, "mean_absolute_difference_in_changes_between_members_as_percent_of_their_mean_size": 12.1}, "rev-vdW-DF2 against r²SCAN+rVV10": {"on_each_member's_sign": {"agree": 5, "disagree": 0}, "on_each_pair's_order": {"agree": 10, "disagree": 0}, "mean_difference": -0.732, "mean_absolute_difference_as_percent_of_the_mean_size": 21.8, "mean_absolute_difference_in_changes_between_members_as_percent_of_their_mean_size": 12.4}, "ωB97M-V against r²SCAN+rVV10": {"on_each_member's_sign": {"agree": 5, "disagree": 0}, "on_each_pair's_order": {"agree": 10, "disagree": 0}, "mean_difference": 0.154, "mean_absolute_difference_as_percent_of_the_mean_size": 4.6, "mean_absolute_difference_in_changes_between_members_as_percent_of_their_mean_size": 6.1}, "RPBE against r²SCAN+rVV10": {"on_each_member's_sign": {"agree": 5, "disagree": 0}, "on_each_pair's_order": {"agree": 9, "disagree": 1}, "mean_difference": -2.01, "mean_absolute_difference_as_percent_of_the_mean_size": 59.8, "mean_absolute_difference_in_changes_between_members_as_percent_of_their_mean_size": 51.2}}}]}